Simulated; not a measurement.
{"formula": "Th3Ni5", "space_group": "P-62m", "property": "Bader charges", "method": {"name": "r²SCAN, with Bader's analysis of the density", "program": "our DFT code", "known_error": "In our tests on over 100 crystals, our DFT code's and VASP's mean charges of an element differed by 0.01 e in the median, and by about 0.3 e at most, in perchlorates, where our DFT code's match a calculation with all the electrons."}, "notes": ["Sites are numbered by element in the order of the structure's list, and are given only where an element's atoms differ by 0.05 e or more.", "A Bader charge is not an oxidation state: in a salt it's usually smaller, and in an alloy it also counts how the atoms share the space.", "Our own script averages the atoms' charges, and gives any maximum of the density on a bond between two like atoms of a non-metal or metalloid to those atoms.", "Electrons between the atoms, as in an electride, count as an atom's unless the density has a maximum there.", "The values leave out spin–orbit coupling."], "values": {"mean_charges_e": {"Th": 1.41, "Ni": -0.85}, "charges_of_unlike_sites_e": {"Ni1": -0.94, "Ni2": -0.78}, "mean_basin_volumes_Å3": {"Th": 21.9, "Ni": 16.2}}, "structure": {"cell": {"a": 6.658, "c": 3.819}, "sites": [["Th", "3f", 0.3512, 0, 0], ["Ni", "2d", "1/3", "2/3", 0.5], ["Ni", "3g", 0.7721, 0, 0.5]], "relaxed_in": "r²SCAN", "starting_structure": "a guess, made by putting other elements into another crystal's structure, and relaxing or resizing it with learned potentials"}, "ground_state": {"method": "r²SCAN", "program": "our DFT code", "energy_above_hull_meV_per_atom": 1, "magnetic_order": "none"}, "run_times": {"this_property": ["Our DFT code, r²SCAN single point with Bader charges (8 atoms, 832 k-points): 56 s on 4 vCPUs (Intel Xeon)."]}}